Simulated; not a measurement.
{"film": "amorphous In–Ga–Zn oxide (In:Ga:Zn = 5:1:6)", "defect": "one F in place of an O", "series": "F atoms in place of O in amorphous In–Ga–Zn oxide (In:Ga:Zn = 5:1:6), from site to site", "method": "Plane-wave PAW DFT in our DFT code, at the one k-point (¼, ¼, ¼) and at the film's own fixed lattice. r²SCAN found the structures, with the middle of a smooth cutoff at 330 eV in the searches and then at 540 eV. HSE06, DD-PBE0 and HISS are single points at those structures, at 510 eV. DD-PBE0 has 1/ε∞ = 0.256 of exact exchange, by the film's calculated ε∞, and HISS is a double range-separated hybrid. An even number of electrons was relaxed without spin, and then tested for a lower magnetic state in r²SCAN, but not in the hybrids. \"HSE06, relaxed\" is no single point, but has each structure converged again in HSE06. At each charge DFT relaxed starting structures about the site. Where a first round of those gave a form of the wanted sort, with an even number of electrons, a learned potential proposed more. The lowest form of that sort was taken, which needn't be the lowest in the cell. Where hops were searched, it then settled, step by step, into any lower minimum that it reaches with its charge kept, either over less than 0.2 eV or, if that minimum is no hop away, by a way no higher than its lowest hop. The film wasn't annealed about it. At +1 it's the ion F⁻ at the chosen O's site, or within 2.5 Å of it. At −1, r²SCAN searched for a form that traps two further electrons on metals, of which one lies within 4.2 Å of that site or of the ion. Where there is none, or the level (+1/−1) lies over the conduction edge, it's a shallow donor as far as this search shows, and any such trap is at most metastable. Its starts had the ion at or beside its site, so that form and level are for an ion that has had no time to diffuse away. Parting into a neutral vacancy and a distant ion is often lower, and is estimated apart, where both were calculated. That adds the vacancy's formation energy to that of the added ion that is its cell's lowest in r²SCAN, with no interaction or barrier. Charge 0 wasn't searched, since all three traps of one electron that we tested gave it to the band in a larger cell. A hop moves the defect by over 1.5 Å, or changes which anions are bonded to each other. It keeps its charge all the way, and in r²SCAN has a barrier back of at least 0.15 eV. Ways on which the charge leaves for a band weren't aimed at, and don't count. A move of under 2.5 Å counts only if the ion both loses a metal and gains one. Changing places with an O was hardly searched. A hop may only cross the void that it's in, and leaving that can take several times as much, so the lowest doesn't show how mobile it is. Its hops were aimed at places between the film's atoms. Most leave its own site vacant, though an O may move in. Those by way of a second vacancy, which may be far lower, weren't searched. A hop's barrier is r²SCAN's highest saddle over the start, with no zero-point energy or correction for images. Where it has several, those within 0.1 eV of that one were tested too, and some lower ones, as where its prefactor is large. Its rate adds the waiting time over any of them that lengthens the wait by a quarter or more in some method. An untested one may still be the slowest. A rate is along that one way, and counts no time in any minimum but the start. A hop's end may fall further. A single hop may be undone, so these aren't the activation energies of diffusion. Climbing-image nudged elastic bands (NEBs) ran towards the likeliest neighbouring minima. A saddle was sought at each hump, and any that converged was relaxed down both sides, until saddles, or NEBs with no hump, joined the two ends, or a few rounds had run. The lowest hops found are given, with each sort of end in turn. Rates are from harmonic transition-state theory with quantum modes and no thermal expansion, times Skodje and Truhlar's tunnelling factor for a parabolic barrier. A prefactor is one saddle's rate divided by exp(−barrier/kT), so it includes the zero-point energy, which the barrier leaves out. Every method's rate has r²SCAN's prefactor, in which any other mode within 15 cm⁻¹ of zero counts as 15. The modes are the whole cell's, at the lower cutoff. Structures and charges are r²SCAN's. A way that was still unjoined after a few rounds of NEBs was dropped, unless those put it under every joined hop, in which case more were run. In, Ga and Zn count as bonded to O, F or N within 2.65, 2.35 and 2.5 Å, and to Cl within 0.35 more. Two anions are bonded within 2.1 Å, or 2.3 with Cl. A metal's count of O leaves out an added O₂. Its bond to O is broken or made if it passes that length by 0.15 Å on both sides.", "film's_making": "The film is modelled by 7 cubic, periodic and stoichiometric cells of 162 atoms, with no surface and no hydrogen of their own. A learned potential cooled each from a melt, at 10 K/ps from 1,900 to 700 K, at no pressure. 1 more of this film's cells was dropped for beginning to crystallise. r²SCAN relaxed the cells to zero pressure, though a cube keeps a shear stress of about 1 GPa, and aged them: it put a vacancy (neutral, and +2) or a proton at each O, or a hydride beside each metal atom, relaxed, undid that and relaxed again, and kept any form that was over 0.04 eV lower with no O–O or metal–metal bond. A wider search can still find lower ones. A sputtered or ALD film isn't made so, and its structure may differ.", "known_errors": "At 14 sites of seven such defects in two compositions, r²SCAN's search was repeated with about twice the starts and paths. Two, of F and Cl in an O's place, found lower starts and hadn't ended. Of the others' 14 lowest barriers, eight stayed within 0.05 eV, and six fell, by 3 to 23%, so a lower hop is often missed. Converged again in cells four times as large, in r²SCAN at the lower cutoff, 13 barriers moved by 0.06 eV (root mean square; 4% of their mean), and one of them by about 20%. Another, which moves 26 atoms, didn't converge there. At the same structures, 94 r²SCAN barriers, none of them O₂'s, differed in VASP by 0.05 eV (root mean square; 4% of their mean), and the oxide ion's by 9%. Against the RPA at the same structures, 131 barriers of F, Cl, N₂ and the oxide ion differed by 8% in r²SCAN, 4% in HSE06, 5% in DD-PBE0 and 14% in HISS (root mean squares, over their mean of 1.3 eV). These defects' prefactors weren't tested, and nor was the harmonic approximation.", "lab_check": "We know of no measured barrier or rate that is surely this defect's, so these values are unchecked.", "cell": {"atoms": "In30 Ga6 Zn36 O90", "side_Å": 12.78, "film's_density_g/cm³": 6.14}, "site": "cell 5, site 148 (In2Zn2), an O that was chosen at random, apart from its cell's others", "charges": [{"charge": "+1", "start": {"it_is": "a fluoride ion", "its_anions": [{"atom": "F", "its_metals_(and_how_many_O_each_has)": "Zn at 2.04 Å (4 O), In at 2.22 Å (4 O), In at 2.28 Å (4 O)", "Bader_charge_e": -0.79}]}, "search": "54 relaxations at neighbouring places, 30 NEBs and 33 saddles, some of which may be the same", "hops": [{"hop": "F moves to another place", "its_move_Å": 3.9, "its_metals": {"kept": "In", "lost": "InZn", "gained": "In"}, "from_its_site_at_the_start_and_the_end_Å": [0.3, 3.9], "an_O_ends_within_1_Å_of_where_it_was": false, "saddles_on_the_way": 1, "film's_change": {"furthest_move": "F by 3.90 Å", "move_over_0.5_Å": "1 F and 1 O"}, "saddle": {"its_unstable_mode_moves_most": "F", "its_anions": [{"atom": "F", "its_metals_(and_how_many_O_each_has)": "In at 2.05 Å (4 O), Ga at 2.09 Å (5 O), Zn at 2.12 Å (3 O)", "Bader_charge_e": -0.79}], "atoms_within_3.5_Å_of_the_moving_F_xyz": "F 0.00 0.00 0.00; In 0.52 -1.96 0.30; Ga -0.61 0.12 -2.00; Zn -1.19 1.48 0.95; O -1.36 1.63 -1.05; O 0.24 -1.63 -1.87; O 0.44 1.85 1.72; O 0.63 -1.28 2.25; Ga 1.58 0.30 2.39; O -2.28 -0.86 -1.84; O 0.96 1.27 -2.66; O 2.84 1.14 1.27; Zn -0.16 2.95 -1.84", "imaginary_wavenumber_cm⁻¹": 85}, "end": {"it_is": "a fluoride ion", "its_anions": [{"atom": "F", "its_metals_(and_how_many_O_each_has)": "In at 2.22 Å (5 O), In at 2.31 Å (4 O)", "Bader_charge_e": -0.8}]}, "end_over_the_start_eV": {"r²SCAN": 1.1, "HSE06": 1.2, "DD-PBE0": 1.21, "HISS": 1.29}, "barrier_eV": {"r²SCAN": 1.58, "HSE06": 1.58, "DD-PBE0": 1.57, "HISS": 1.49, "HSE06, relaxed": 1.58}, "barrier's_range_across_methods": {"eV": 0.09, "percent_of_their_mean": 6}, "zero-point_change_eV": 0.06, "rates": {"100 °C": {"prefactor_THz": 0.069, "log10_of_the_rate_per_second": {"r²SCAN": -10.5, "HSE06": -10.5, "DD-PBE0": -10.4, "HISS": -9.4, "HSE06, relaxed": -10.5}, "range_in_decades": 1.2}, "250 °C": {"prefactor_THz": 0.089, "log10_of_the_rate_per_second": {"r²SCAN": -4.3, "HSE06": -4.2, "DD-PBE0": -4.2, "HISS": -3.4, "HSE06, relaxed": -4.3}, "range_in_decades": 0.8}, "400 °C": {"prefactor_THz": 0.1, "log10_of_the_rate_per_second": {"r²SCAN": -0.8, "HSE06": -0.8, "DD-PBE0": -0.8, "HISS": -0.2, "HSE06, relaxed": -0.8}, "range_in_decades": 0.6}}, "notes": ["At the end, relaxing in HSE06 led to another structure, with a move of 0.5 Å, so that has no value."]}], "barriers_of_the_other_hops_that_were_found,_in_r²SCAN_at_the_lower_cutoff_eV": [1.65, 1.99, 2.12, 2.16, 2.26], "notes": ["While its hops were searched, it settled 0.15 eV under the first search's lowest form, in r²SCAN, and they start from there.", "r²SCAN's search also met a minimum 0.15 eV under the start, with the defect 3.2 Å away and 19 of the atoms moved by over 0.5 Å. That may be a gain of the film's own."]}], "note_on_the_runs": "A run of rough relaxations has up to four, with the time of all and the steps of the longest.", "run_times": ["rough r²SCAN relaxations of a search, in our DFT code, 15 runs (162 atoms): 251 to 1,385 s each on 4 vCPUs (AMD EPYC, AMD EPYC 9755, Intel Xeon).", "rough r²SCAN bands, with their saddles and descents, in our DFT code, 30 runs (162 atoms): 169 to 8,297 s each on 4 vCPUs (AMD EPYC, AMD EPYC 9755, Intel Xeon).", "r²SCAN saddle search and single point, in our DFT code (162 atoms): 227 s on 8 vCPUs (AMD EPYC).", "single points in HSE06, DD-PBE0, HISS, with the search for lower states, in our DFT code, 2 runs (162 atoms): 39 to 41 s each on one H100.", "HSE06 saddle search and single point, in our DFT code (162 atoms): 28 s on one H100.", "r²SCAN relaxation and single point, in our DFT code (162 atoms): 405 s on 8 vCPUs (Intel Xeon).", "HSE06 relaxation and single point, in our DFT code (162 atoms): 26 s on one H100.", "the whole cell's rough r²SCAN force constants, by finite differences, in our DFT code, 2 runs (162 atoms): 182 to 212 s each on one H100."]}